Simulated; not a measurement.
{"formula": "Ti5GaTe2", "space_group": "I4/mcm", "property": "plasma frequency and Fermi velocity", "method": {"name": "r²SCAN", "program": "The DFT code and BoltzTraP2 26.3.1", "known_error": "In our tests on 28 metals, its plasma frequencies missed the measured ones by 13% in the median and were mostly too high, most of all in the magnets Fe and FeSn, at 1.7 and 2.6 times the measured."}, "notes": ["BoltzTraP2 interpolated the bands from 513 irreducible k-points. The sums over the Fermi surface are at 300 K, without spin–orbit coupling. The plasma frequency is Drude's, unscreened. All electrons are taken to have one mean free path λ, which isn't calculated. Correlations that make electrons heavier are left out.", "These are the figures of the magnetic order that is given, and can change much with that order."], "caution": "The crystal's structure or ground state is in some doubt; see the notes after the results.", "structure": {"cell": {"a": 10.377, "c": 5.203}, "sites": [["Ti", "4b", 0, 0.5, 0.25], ["Ti", "16k", 0.0735, 0.2157, 0], ["Ga", "4a", 0, 0, 0.25], ["Te", "8h", 0.1639, 0.6639, 0]], "relaxed_in": "r²SCAN", "starting_structure": "a guess, made by putting other elements into another crystal's structure, and relaxing or resizing it with learned potentials"}, "values": {"plasma_frequency_eV": 2.56, "rms_fermi_velocity_1e5_m_per_s": 2.32, "resistivity_times_mean_free_path_1e-16_ohm_m2": 19.0, "lowest_plasma_frequency_eV": 2.16, "highest_plasma_frequency_eV": 3.22, "resistivity_times_mean_free_path_along_best_axis_1e-16_ohm_m2": 13.0, "resistivity_times_mean_free_path_along_worst_axis_1e-16_ohm_m2": 24.5, "spin_polarisation_of_current_percent": 1}, "ground_state": {"method": "r²SCAN", "program": "dft", "energy_above_hull_meV_per_atom": 20, "magnetic_order": "ferromagnetic", "kind_of_order_is_decided_in_this_method": false}, "notes_on_the_results": {"notes": ["The plasma frequency is 2.16 eV in the ab plane and 3.22 along c, with a root mean square of 2.56.", "The resistivity times λ is 24.5 × 10⁻¹⁶ Ω m² in the ab plane and 13.0 along c, with a harmonic mean of 19.0.", "The mean plasma frequency is 1.82 eV for the majority spin and 1.80 eV for the minority spin, which add in squares. In these sums the two spins have 0.48 and 0.33 states per eV and atom, with root-mean-square velocities of 2.14 and 2.57 × 10⁵ m/s. With one relaxation time, the current's spin polarisation is 1%, in favour of the majority spin.", "The remaining notes are on the crystal's structure and ground state.", "The magnetic order is undecided, since the lowest states are too close to rank with confidence. DFT often gives a metal weak moments that the real one lacks, so this one's may not be real."]}, "run_times": {"this_property": ["r²SCAN single point with band energies, 7 runs (16 atoms, 320 k-points, spin-polarised): from 29 s (bands at 42 k-points) to 3.0 min (bands at 320 k-points) on 16 vCPUs (Intel Xeon), summing to 13 min.", "BoltzTraP2, band interpolation and Boltzmann transport, 4 runs (16 atoms): from 5 s (20 bands, 210 irreducible k-points) to 7 s (20 bands, 110 irreducible k-points) on 4 vCPUs (Intel Xeon), summing to 25 s.", "Together these used 3.4 vCPU-hours."]}}